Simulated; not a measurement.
{"reaction": "MoO2I2 + Al(CH3)2Cl → MoO2ClI + Al(CH3)2I", "what": "Exchange of ligands in the gas: I on Mo changes places with Cl on the Al of Al(CH3)2Cl.", "about": "One reaction of two uncharged molecules in the gas. The first is a precursor for atomic layer or chemical vapour deposition, a fragment of one or the product of its earlier exchanges, and the other a co-reactant, etchant, by-product or radical that it may meet. Such reactions run where doses overlap, and are only analogues of those on a surface. The reaction was listed by rule, so the same pair may react faster in another way, and its molecules may never have been made. Each is taken as a monomer, though some, such as BH3 and many of Al's, dimerise. Formulas show which atoms are joined, and no multiple bonds.", "method": {"program": "PySCF 2.15.1, in Gaussian basis sets with density fitting. Elements beyond Kr have scalar-relativistic core potentials, and lighter ones no relativity.", "search": "The learned potential OrbMol-v2 searched each molecule's shapes, conformers and spins. It sought the path from random guesses with the bonds half made, and by drawing the free molecules together, and followed each saddle down on both sides. Isomers of one complex are taken to interconvert freely.", "structures": "The lowest few forms of each molecule and the lowest path's saddles were relaxed in ωB97X-D3(BJ), in def2-TZVP with def2-SVP on C and H. So were that path's intermediates, and the reactants' complex and the deepest one where the potential binds them by over 34 kJ/mol, in one whole spin. That functional also gave the harmonic vibrations (by finite differences), the dipoles, the Mayer bond orders and the Hirshfeld charges, whose free atoms are spherical, spin-restricted Hartree–Fock ones.", "energies": "Single points on those structures in def2-TZVPD, with no counterpoise correction. ωB97M-V is the main method, and each molecule has the spin that is lowest in it. Open shells are unrestricted, and so is a singlet saddle, pair's complex or molecule with a partly filled d shell, where ωB97X-D3(BJ) finds that lower. Those states were tested for stability only in that functional, from which the others start. The d⁰ molecules of Cr, Ru and Os were tested too, unless a doubt says otherwise, but are taken as open shells only where all four functionals prefer that by 8 kJ/mol or more, since exact exchange favours it. Other singlet molecules are restricted and untested. r²SCAN has no exact exchange, and usually puts barriers too low. Spin–orbit coupling is left out, but for the levels of free O, OH and halogen atoms, which are from separate first-order PBE0 runs in our DFT code.", "CCSD(T)": "On restricted Hartree–Fock orbitals with a frozen core, in def2-TZVPP, plus MP2's change on going to def2-QZVPP. It isn't extrapolated to a complete basis. Transition metals' outer s and p shells, and the d shells of Ga to Br and In to I, are correlated in these valence bases with no counterpoise correction, which overbinds their saddles and complexes (by up to 26 kJ/mol, or 39%, in a few tests in MP2).", "thermal_terms": "Ideal gases at 1 bar, of rigid rotors with unscaled harmonic vibrations, each in one conformer. The entropy of modes under about 100 cm⁻¹ is damped by Grimme's formula. All the methods share these terms.", "rates": "Transition-state theory from the free reactants over each saddle, with Eckart's tunnelling. That is in series with their meeting, as hard spheres 5 Å across, and with the products' parting, by detailed balance with such a meeting (or for a single product, with its falling apart at kT/h). They're forward rates, in the limit of high pressure, with any complex in a steady state. An error of 10 kJ/mol changes one eightfold at 300 °C. The shared entropies' error can be tenfold too, and isn't in the spread."}, "known_errors": ["Against measurements on small molecules, ωB97M-V missed three of our five marks. Its reaction enthalpies are off by 7 kJ/mol on average (8%) in 27 cases with no transition metal, which passed, and by 20 (24%) in 14 with one, which missed. Its 16 rates of abstraction are off threefold on average, which passed. Its 12 other rates are off twentyfold, and their changes between like cases by 106%, which missed. The worst are its only two of transition metals: Ti(NMe2)4 with NH3 is ten million times too slow, for no known reason, and Fe(CO)4 with H2, which changes spin, 20,000 times too fast. Its 20 activation energies are off by 7 kJ/mol (42%), which missed. In that order CCSD(T), which lacks that Ti case, is off by 6%, 16%, elevenfold, eightfold and 21%. Four more cases have no calculated rate. Nearly all the rates are of silanes and germanes, and none is of Mo, W, Ru, Rh or Ir, nor of an exchange between centres, a silylation, an addition to an oxo or a transfer of O.", "In 47 random cases with a rate, most of them small, a separate search from other random starts gave one over ten times higher in 1 (2%), by 300,000 times, and over ten times lower in 2.", "DFT refines only the potential's lowest saddle for a stage, unless that fails. "], "molecules": {"MoO2I2": {"spin": "singlet", "reacting_bonds": ["Mo–I 2.57 Å, order 1.12"], "charges_e": ["Mo +0.75"], "dipole_D": 1.74, "symmetry_number": 2}, "Al(CH3)2Cl": {"spin": "singlet", "reacting_bonds": ["Al–Cl 2.11 Å, order 1.14"], "charges_e": ["Al +0.58"], "dipole_D": 2.18, "symmetry_number": 2}, "MoO2ClI": {"spin": "singlet", "reacting_bonds": ["Mo–Cl 2.24 Å, order 1.00"], "charges_e": ["Mo +0.82"], "dipole_D": 1.51, "symmetry_number": 1}, "Al(CH3)2I": {"spin": "singlet", "reacting_bonds": ["Al–I 2.47 Å, order 1.13"], "charges_e": ["Al +0.53"], "dipole_D": 2.25, "symmetry_number": 2}}, "reaction_enthalpy_at_298_K_kJ_mol": {"ωB97M-V": 12.6, "PW6B95-D3(BJ)": 16.4, "PBE0-D3(BJ)": 13.0, "r²SCAN-D4": 13.4, "CCSD(T)": 18.6, "range": "6.0 kJ/mol, 41% of their mean size", "signs": "agree"}, "of_which_zero_point_kJ_mol": 0.3, "reaction_entropy_at_298_K_J_mol_K": 7.3, "ωB97M-V_reaction_free_energy_at_1_bar_kJ_mol": {"100 °C": 9.8, "200 °C": 8.9, "300 °C": 8.1, "400 °C": 7.2}, "paths": [{"whole_spin": "singlet", "tries": 128, "path": "The lowest that one search found. A lower one may exist.", "another_search": "Those tries were in two searches, of which the other gave a path that DFT didn't confirm whole.", "stages": [{"no_barrier": "On the potential the free reactants can fall together into an intermediate with both the old and the new bonds with no barrier. ωB97X-D3(BJ) single points at 21 places on that approach, from +3 to -76 kJ/mol over those molecules in their lowest spins, show none over 4 kJ/mol, though one between two of them wouldn't show, and that functional and basis tend to bind more than ωB97M-V does."}, {"no_barrier": "On the potential the free products can fall together into an intermediate with both the old and the new bonds with no barrier. ωB97X-D3(BJ) single points at 23 places on that approach, from +2 to -98 kJ/mol over those molecules in their lowest spins, show none over 4 kJ/mol, though one between two of them wouldn't show, and that functional and basis tend to bind more than ωB97M-V does."}], "lowest_complexes_found": [{"what": "the reactants' complex", "enthalpy_over_the_free_reactants_at_298_K_kJ_mol": {"ωB97M-V": -74.9, "PW6B95-D3(BJ)": -85.7, "PBE0-D3(BJ)": -80.3, "r²SCAN-D4": -79.7, "range": "10.8 kJ/mol, 13% of their mean size", "signs": "agree"}, "entropy_at_298_K_J_mol_K": -188.8, "parting": ["Mo–I 2.57 Å, order 1.23", "Al–Cl 2.25 Å, order 0.66"], "forming": ["Mo–Cl 2.74 Å, order 0.47", "Al–I 4.47 Å, order 0.00"], "other_bonds_between_the_two": ["O–Al 1.91 Å, order 0.53"], "charge_on_the_first_reactants_atoms_e": 0.12}, {"what": "an intermediate with both the old and the new bonds", "enthalpy_over_the_free_reactants_at_298_K_kJ_mol": {"ωB97M-V": -40.4, "PW6B95-D3(BJ)": -42.2, "PBE0-D3(BJ)": -41.9, "r²SCAN-D4": -30.7, "range": "11.5 kJ/mol, 30% of their mean size", "signs": "agree"}, "entropy_at_298_K_J_mol_K": -175.9, "parting": ["Mo–I 2.75 Å, order 0.80", "Al–Cl 2.27 Å, order 0.64"], "forming": ["Mo–Cl 2.57 Å, order 0.54", "Al–I 2.67 Å, order 0.50"], "charge_on_the_first_reactants_atoms_e": 0.07}]}], "rates": {"no_saddle": "The methods enter only by the reaction's free energy, so their agreement says nothing of the rate's error.", "°C": [100, 200, 300, 400], "log10_rate_constant_cm3_per_molecule_and_s": {"ωB97M-V": [-11.1, -10.7, -10.4, -10.2], "PW6B95-D3(BJ)": [-11.6, -11.1, -10.7, -10.5], "PBE0-D3(BJ)": [-11.1, -10.7, -10.4, -10.2], "r²SCAN-D4": [-11.2, -10.7, -10.5, -10.3], "CCSD(T)": [-11.9, -11.3, -10.9, -10.6], "range": [0.8, 0.6, 0.5, 0.4]}, "ωB97M-V_log10_chance_per_collision": [-1.5, -1.1, -0.9, -0.7], "ωB97M-V_limited_at_300_°C_by": "the products' parting, so this is only a ceiling, and the need to line up can make the real rate far lower"}, "run_times": ["search over shapes, conformers and spins, with the learned potential OrbMol-v2, 4 runs (5 to 10 atoms): 17 to 28 s each on 4 vCPUs (AMD EPYC).", "ωB97X-D3(BJ) relaxations and vibrations, and single points in four functionals, in PySCF, 2 runs (5 atoms): 254 to 438 s each on 8 vCPUs (AMD EPYC).", "ωB97X-D3(BJ) relaxations and vibrations, and single points in four functionals, in PySCF, 2 runs (10 atoms): 141 to 277 s each on 4 vCPUs (AMD EPYC).", "search for a reaction's path, with the learned potential OrbMol-v2, 2 runs (15 atoms): 311 to 348 s each on 16 vCPUs (AMD EPYC).", "ωB97X-D3(BJ) saddle search and vibrations, and single points in four functionals, in PySCF (15 atoms): 9,163 s on 16 vCPUs (AMD EPYC).", "ωB97X-D3(BJ) single points along a path, in PySCF, 3 runs (15 atoms): 510 to 841 s each on 16 vCPUs (AMD EPYC, Intel Xeon).", "ωB97X-D3(BJ) relaxation of a complex, its vibrations, and single points in four functionals, in PySCF, 4 runs (15 atoms): 1,570 to 2,184 s each on 16 vCPUs (AMD EPYC, Intel Xeon).", "CCSD(T) in a triple-zeta basis, and MP2 in that and a quadruple-zeta one, in PySCF, 4 runs (5 to 10 atoms): 167 to 1,362 s each on 8 vCPUs (AMD EPYC)."]}